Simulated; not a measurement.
{"series": "Pairs of N on a site of C with a defect between the sites in diamond, at the charge +1", "what_changes": "the partner", "about": "These values are gathered from the members' own records, and the series may have further members that aren't given here. A pair of members is compared in the methods that have both. The methods disagree on it if two put it in opposite orders, each by more than any stated margin, and it's otherwise too close to tell if one is within that margin. Signs are counted likewise. A percentage is null where the mean size is within the margin. Agreement between methods doesn't show that they're right.", "quantities": [{"quantity": "the relaxation volume with the Fermi level tied to the conduction band's edge, in Å³", "methods_and_checks": ["Plane-wave PAW DFT, from supercells' stresses, with each method on its own lattice. Against measurements, and as a share of their mean size, HSE06 missed the volumes of 12 dopants in Si, Ge, GaAs and diamond by 20% on average, the pressure shifts of 16 levels in Si, Ge, GaAs and InP by 19%, and the traceless dipoles of 6 defects in Si and diamond by 26%, with every clear sign right. Most of those levels' shifts are largely the band's own. No other host was checked, and so no oxide or nitride."], "members": [{"member": "an interstitial C", "HSE06": 10.5, "DD-r²SCAN": 10.6, "r²SCAN": 10.9}, {"member": "an interstitial H", "HSE06": 5.3, "DD-r²SCAN": 5.4, "r²SCAN": 5.5}], "agreement": {"margin": 0.7, "all methods": {"on_each_member's_sign": {"agree": 2, "disagree": 0}, "on_each_pair's_order": {"agree": 1, "disagree": 0}}, "DD-r²SCAN against HSE06": {"on_each_member's_sign": {"agree": 2, "disagree": 0}, "on_each_pair's_order": {"agree": 1, "disagree": 0}, "mean_difference": 0.1, "mean_absolute_difference_as_percent_of_the_mean_size": 1.3, "mean_absolute_difference_in_changes_between_members_as_percent_of_their_mean_size": 0.0}, "r²SCAN against HSE06": {"on_each_member's_sign": {"agree": 2, "disagree": 0}, "on_each_pair's_order": {"agree": 1, "disagree": 0}, "mean_difference": 0.3, "mean_absolute_difference_as_percent_of_the_mean_size": 3.8, "mean_absolute_difference_in_changes_between_members_as_percent_of_their_mean_size": 3.8}}}]}